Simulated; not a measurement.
{"material": "P-3m1 HfS₂(0001) on P-4m2 Si₃Ge(112) [diamond structure (110)]", "family": "junctions of semiconductors and insulators", "design": {"substrate": "Si3Ge", "film": "HfS2", "fit": 1}, "method": "One abrupt interface between two stoichiometric slabs in vacuum, at 0 K, with the film strained to the substrate. Indices are on the axes of each space group's standard setting. Each crystal was relaxed beforehand in r²SCAN+rVV10 in VASP. The learned potential PET-MAD ranked its faces and endings, and with D3 chose the arrangement, and but for magnetic metals and some other magnets set the film's thinning and inner displacements and each slab's far face, which DFT holds as they are. r²SCAN+rVV10 in our DFT code (PAW, 480 eV, dipole correction) relaxed up to 6 Å on each side of the interface, and the same atoms of each slab alone, for up to three pairs of endings. The values are those of the pair with the highest work of separation less the cost of its two cuts, which is the potential's less what the bare slabs gain in DFT. Band edges are those of the unstrained bulk crystals in HSE06, plus any spin–orbit shift from r²SCAN in VASP, lined up by the atoms' potentials in each slab's middle, and followed to the interface along any field there.", "check_against_measurements": {"summary": "The valence offsets were compared with published measurements on 103 pairs, whatever face was measured, and the conduction offsets on 40, many of them derived from measured gaps. They were 0.91 and 0.93 eV off (root mean square). Half of the valence offsets were within 0.38 eV, but 19 missed by over 1 eV, and the worst by 3.9 eV. Sorted afterwards, those with a face that is said to be made neutral by a partly filled plane, or with a warning of a field, did no better than predicting no change, and those with a gap of over 6 eV were about 1.2 eV off. The work and the dipole are unchecked. About a fifth of the library was added after this comparison: most of its magnets, ordered alloys and semimetals, every crystal of over 24 atoms, and those with Pr, Nd or a noble gas.", "properties": {"valence offset": {"bar": "missed, with a mean error in a change of 0.92 eV, against a bar of 0.35 and 1.76 for predicting no change", "least_change_taken_as_resolved": "0.95 eV"}, "conduction offset": {"bar": "missed, with a mean error in a change of 0.70 eV, against a bar of 0.35 and 1.42 for predicting no change", "least_change_taken_as_resolved": "0.95 eV"}}}, "warnings": ["Si₃Ge is a small ordered cell, which stands for a crystal whose mixed atoms are usually disordered. Its gap and band edges may differ from a random one's by a few tenths of an eV.", "Nothing tests how far the two crystals would react in time, or whether this interface could be grown. Other faces, endings or oxygen contents can give very different values."], "caution": "Some of these results are doubtful; see the notes after them.", "substrate": {"formula": "Si3Ge", "space_group": "P-4m2", "lattice_lengths_A": [3.868, 3.868, 5.496], "face": "(112)", "cells_in_the_ending": 1, "outer_planes_before_relaxing": "Si₃Ge, Si₃Ge at 2.0 Å", "on_the_relaxed_bare_face": "each element's outermost atom lies at a depth of 0.0 Å for Ge and 0.3 Å for Si", "hse06_gap_eV": 0.82, "r2scan_rvv10_gap_without_spin_orbit_coupling_eV": 0.47, "spin_orbit_coupling_included": true, "bare_ionisation_energy_eV": 5.24, "bare_electron_affinity_eV": 4.41}, "film": {"formula": "HfS2", "space_group": "P-3m1", "lattice_lengths_A": [3.63, 3.63, 5.885], "face": "(0001)", "cells_in_the_ending": 1, "outer_planes_before_relaxing": "S, Hf at 1.4 Å, S at 2.9 Å", "on_the_relaxed_bare_face": "each element's outermost atom lies at a depth of 0.0 Å for S and 1.4 Å for Hf", "note": "The lattice lengths are the unstrained crystal's, and the bare levels the strained film's.", "hse06_gap_eV": 1.85, "r2scan_rvv10_gap_without_spin_orbit_coupling_eV": 1.33, "spin_orbit_coupling_included": true, "bare_ionisation_energy_eV": 6.85, "bare_electron_affinity_eV": 5.01}, "fit": "11 cells of HfS₂(0001) on 3 of Si₃Ge(112), with [5-4-10] along [20-1], in 127.3 Å² and 288 atoms; the film is strained by +3.9% and −2.4% in the plane and −0.1% along its normal", "values": {"valence_offset_eV": -0.8, "conduction_offset_eV": 0.22, "work_of_separation_J_per_m2": 0.38, "shortest_distance_across_A": 2.2, "interface_dipole_eV": 0.81, "alignment": "straddling (type I), with the lower conduction edge in Si₃Ge and the higher valence edge in Si₃Ge"}, "standard_errors": {}, "definitions": {"valence_offset_eV": "The film's valence edge less the substrate's.", "conduction_offset_eV": "The film's conduction edge less the substrate's.", "work_of_separation_J_per_m2": "The energy to part the interface into two relaxed slabs, with the film still strained.", "shortest_distance_across_A": "The shortest distance between an atom of the substrate and one of the film.", "interface_dipole_eV": "How far joining raises the film's levels against the substrate's, from where a common vacuum level puts them."}, "search": ["the learned potential PET-MAD, with D3's dispersion, relaxed 32 placings, and has a work of separation of 0.54 J/m² for this one", "Si₃Ge ends, before relaxing and in one cell of its face, in Si₃Ge, Si₃Ge at 2.0 Å", "HfS₂ ends, before relaxing and in one cell of its face, in S, Hf at 1.4 Å, S at 2.9 Å", "Si₃Ge's indices are on its ordered cell's axes, and its (112) is the (110) face of its parent diamond structure", "the far face of Si₃Ge, away from the interface, is capped with hydrogen, which the count of atoms includes"], "other_endings": [], "bonding": "shortest distance across 2.20 Å (S–Si, the film's atom first); contacts within 1.17 times their covalent radii and 0.7 Å of both atoms' shortest: S–Si 6.3 per nm² at 2.20–2.31 Å, S–Ge 1.6 per nm² at 2.36–2.41 Å, Hf–Si 0.8 per nm² at 2.89 Å, Hf–Ge 0.8 per nm² at 2.95 Å", "structure": {"cell_A": [[5.47, 7.754, 0.0], [-10.941, 7.754, 0.0], [0.0, 0.0, 60.48]], "symbols": "Si Ge Si Si Si Ge Si Si Si Ge Si Si Si Ge Si Si Si Ge Si Si Si Ge Si Si Si Ge Si Si Si Ge Si Si Si Ge Si Si Si Ge Si Si Si Ge Si Si Si Ge Si Si H H H H Si Ge Si Si Si Ge Si Si Si Ge Si Si Si Ge Si Si Si Ge Si Si Si Ge Si Si Si Ge Si Si Si Ge Si Si Si Ge Si Si Si Ge Si Si Si Ge Si Si Si Ge Si Si H H H H Si Ge Si Si Si Ge Si Si Si Ge Si Si Si Ge Si Si Si Ge Si Si Si Ge Si Si Si Ge Si Si Si Ge Si Si Si Ge Si Si Si Ge Si Si Si Ge Si Si Si Ge Si Si H H H H S Hf S S Hf S S Hf S S Hf S S Hf S S Hf S S Hf S S Hf S S Hf S S Hf S S Hf S S Hf S S Hf S S Hf S S Hf S S Hf S S Hf S S Hf S S Hf S S Hf S S Hf S S Hf S S Hf S S Hf S S Hf S S Hf S S Hf S S Hf S S Hf S S Hf S S Hf S S Hf S S Hf S S Hf S S Hf S S Hf S S Hf S S Hf S S Hf S S Hf S S Hf S S Hf S S Hf S S Hf S", "substrate_atoms": 156, "positions_from_the_learned_potential_A": [[-4.06, 11.55, 8.99], [-2.75, 13.53, 9.01], [-2.75, 9.62, 9.03], [-9.59, 7.72, 9.03], [-1.36, 9.61, 10.91], [-5.46, 11.57, 10.92], [-5.47, 15.44, 10.94], [-6.84, 5.77, 10.95], [-9.57, 7.66, 12.84], [-2.74, 9.63, 12.86], [-2.73, 13.5, 12.87], [-4.1, 11.59, 12.89], [-6.84, 5.72, 14.78], [-5.47, 15.44, 14.8], [-5.47, 11.56, 14.8], [-1.37, 9.64, 14.82], [-4.1, 11.55, 16.72], [-2.74, 13.51, 16.74], [-2.74, 9.63, 16.74], [-9.57, 7.71, 16.76], [-1.37, 9.62, 18.66], [-5.47, 11.58, 18.68], [-5.47, 15.45, 18.68], [-6.84, 5.78, 18.7], [-9.57, 7.69, 20.6], [-2.74, 9.65, 20.62], [-2.74, 13.52, 20.62], [-4.1, 11.61, 20.64], [-6.84, 5.76, 22.54], [-5.47, 15.47, 22.56], [-5.47, 11.6, 22.56], [-1.37, 9.68, 22.57], [-4.1, 11.58, 24.47], [-2.74, 13.54, 24.49], [-2.74, 9.67, 24.49], [-9.57, 7.75, 24.51], [-1.37, 9.6, 26.41], [-5.51, 11.6, 26.38], [-10.93, 7.76, 26.43], [-6.78, 5.79, 26.4], [-9.53, 7.75, 28.31], [-2.86, 9.62, 28.27], [-2.81, 13.54, 28.16], [-4.11, 11.65, 28.26], [-7.11, 5.66, 30.12], [-5.81, 7.67, 30.21], [-5.13, 11.61, 30.34], [-1.48, 9.59, 30.16], [-4.94, 11.55, 7.78], [-7.32, 5.8, 7.77], [-1.89, 9.59, 7.8], [-10.46, 7.72, 7.81], [1.41, 3.8, 8.99], [2.72, 5.78, 9.01], [-8.22, 9.62, 9.03], [1.35, 7.72, 9.03], [-6.83, 9.61, 10.91], [0.01, 3.82, 10.92], [-0.0, 7.69, 10.94], [-6.84, 13.53, 10.95], [1.37, 7.66, 12.84], [-8.21, 9.63, 12.86], [2.74, 5.75, 12.87], [1.37, 3.84, 12.89], [-6.84, 13.48, 14.78], [0.0, 7.68, 14.8], [0.0, 3.8, 14.8], [-6.84, 9.64, 14.82], [1.37, 3.79, 16.72], [2.74, 5.75, 16.74], [-8.21, 9.63, 16.74], [1.37, 7.71, 16.76], [-6.84, 9.62, 18.66], [-0.0, 3.82, 18.68], [0.0, 7.7, 18.68], [-6.84, 13.54, 18.7], [1.37, 7.69, 20.6], [-8.21, 9.65, 20.62], [2.74, 5.77, 20.62], [1.37, 3.85, 20.64], [-6.84, 13.51, 22.54], [-0.0, 7.72, 22.56], [0.0, 3.84, 22.56], [-6.84, 9.68, 22.57], [1.37, 3.83, 24.47], [2.74, 5.79, 24.49], [-8.21, 9.67, 24.49], [1.37, 7.75, 24.51], [-6.84, 9.64, 26.4], [-0.02, 3.86, 26.43], [0.03, 7.71, 26.46], [-6.82, 13.59, 26.43], [1.48, 7.71, 28.34], [-8.2, 9.71, 28.36], [2.79, 5.77, 28.35], [1.41, 3.92, 28.34], [-6.59, 13.47, 30.08], [-10.63, 7.55, 30.38], [0.12, 3.89, 30.26], [-6.66, 9.89, 30.18], [0.53, 3.8, 7.78], [3.62, 5.8, 7.77], [-7.36, 9.59, 7.8], [0.48, 7.72, 7.81], [-4.06, 3.8, 8.99], [-2.75, 5.78, 9.01], [2.72, 9.62, 9.03], [-4.12, 7.72, 9.03], [-1.36, 1.85, 10.91], [0.01, 11.57, 10.92], [-5.47, 7.69, 10.94], [-1.37, 5.77, 10.95], [-4.1, 7.66, 12.84], [2.73, 9.63, 12.86], [-2.73, 5.75, 12.87], [-4.1, 3.84, 12.89], [-1.37, 5.72, 14.78], [-5.47, 7.68, 14.8], [0.0, 11.56, 14.8], [-1.37, 1.89, 14.82], [-4.1, 3.79, 16.72], [-2.74, 5.75, 16.74], [2.74, 9.63, 16.74], [-4.1, 7.71, 16.76], [-1.37, 1.86, 18.66], [0.0, 11.58, 18.68], [-5.47, 7.7, 18.68], [-1.37, 5.78, 18.7], [-4.1, 7.69, 20.6], [2.74, 9.65, 20.62], [-2.74, 5.77, 20.62], [-4.1, 3.85, 20.64], [-1.37, 5.76, 22.54], [-5.47, 7.72, 22.56], [0.0, 11.6, 22.56], [-1.37, 1.92, 22.57], [-4.1, 3.83, 24.47], [-2.74, 5.79, 24.49], [2.74, 9.67, 24.49], [-4.1, 7.75, 24.51], [-1.38, 1.9, 26.43], [0.02, 11.55, 26.46], [-5.47, 7.72, 26.43], [-1.38, 5.82, 26.48], [-4.19, 7.64, 28.4], [-2.64, 1.91, 28.49], [-2.8, 5.75, 28.39], [-4.11, 3.81, 28.47], [-1.35, 5.7, 30.23], [-0.06, 7.69, 30.14], [-0.23, 11.56, 30.21], [-1.01, 1.83, 30.28], [-4.94, 3.8, 7.78], [-1.85, 5.8, 7.77], [-1.89, 1.84, 7.8], [-4.99, 7.72, 7.81], [1.88, 6.1, 52.71], [-7.71, 12.23, 51.29], [4.08, 6.38, 49.87], [1.96, 6.17, 46.86], [-7.64, 12.3, 45.43], [4.15, 6.44, 44.01], [1.96, 6.17, 40.98], [-7.64, 12.3, 39.55], [4.15, 6.44, 38.13], [1.98, 6.19, 35.29], [-7.64, 12.3, 33.92], [3.79, 6.31, 32.21], [1.38, 9.63, 52.71], [2.73, 8.0, 51.29], [-1.89, 2.15, 49.87], [1.46, 9.69, 46.86], [2.81, 8.07, 45.43], [-1.81, 2.21, 44.01], [1.46, 9.69, 40.98], [2.81, 8.07, 39.55], [-1.81, 2.21, 38.13], [1.57, 9.75, 35.23], [2.81, 8.03, 33.83], [-1.78, 2.19, 32.36], [-1.1, 3.99, 52.71], [0.24, 2.36, 51.29], [1.1, 4.26, 49.87], [-1.03, 4.05, 46.86], [0.32, 2.43, 45.43], [1.17, 4.32, 44.01], [-1.03, 4.05, 40.98], [0.32, 2.43, 39.55], [1.17, 4.32, 38.13], [-0.96, 4.06, 35.29], [0.43, 2.4, 33.95], [1.05, 4.33, 32.33], [-2.1, 11.04, 52.71], [-0.75, 9.41, 51.29], [0.1, 11.31, 49.87], [-2.02, 11.1, 46.86], [-0.68, 9.48, 45.43], [0.17, 11.37, 44.01], [-2.02, 11.1, 40.98], [-0.68, 9.48, 39.55], [0.17, 11.37, 38.13], [-2.1, 11.21, 34.95], [-0.55, 9.6, 33.91], [-5.12, 3.75, 32.38], [-4.58, 5.4, 52.71], [-3.24, 3.77, 51.29], [-2.38, 5.67, 49.87], [-4.51, 5.46, 46.86], [-3.16, 3.84, 45.43], [-2.31, 5.73, 44.01], [-4.51, 5.46, 40.98], [-3.16, 3.84, 39.55], [-2.31, 5.73, 38.13], [-4.3, 5.6, 35.22], [-3.0, 3.9, 33.88], [-2.2, 5.8, 32.32], [-1.6, 7.51, 52.71], [-0.25, 5.88, 51.29], [0.6, 7.79, 49.87], [-1.53, 7.58, 46.86], [-0.18, 5.95, 45.43], [0.67, 7.85, 44.01], [-1.53, 7.58, 40.98], [-0.18, 5.95, 39.55], [0.67, 7.85, 38.13], [-1.4, 7.7, 35.28], [-0.13, 5.98, 33.94], [0.66, 7.89, 32.39], [-5.58, 12.45, 52.71], [-4.23, 10.82, 51.29], [-3.38, 12.72, 49.87], [-5.5, 12.51, 46.86], [-4.16, 10.89, 45.43], [-3.31, 12.78, 44.01], [-5.5, 12.51, 40.98], [-4.16, 10.89, 39.55], [-3.31, 12.78, 38.13], [-5.33, 12.62, 34.75], [-4.19, 11.13, 33.06], [-2.78, 13.09, 32.07], [-8.06, 6.81, 52.71], [-6.72, 5.18, 51.29], [-5.86, 7.08, 49.87], [-7.99, 6.87, 46.86], [-6.64, 5.25, 45.43], [-5.79, 7.14, 44.01], [-7.99, 6.87, 40.98], [-6.64, 5.25, 39.55], [-5.79, 7.14, 38.13], [-8.12, 6.84, 35.1], [-6.48, 5.4, 33.96], [-5.58, 7.33, 32.54], [-5.08, 8.92, 52.71], [-3.73, 7.29, 51.29], [-2.88, 9.2, 49.87], [-5.01, 8.99, 46.86], [-3.66, 7.36, 45.43], [-2.81, 9.26, 44.01], [-5.01, 8.99, 40.98], [-3.66, 7.36, 39.55], [-2.81, 9.26, 38.13], [-4.74, 9.34, 35.0], [-3.47, 7.55, 33.87], [-2.53, 9.34, 32.13], [-0.6, 0.47, 52.71], [-4.73, 14.34, 51.29], [-9.35, 8.49, 49.87], [-0.53, 0.53, 46.86], [-4.65, 14.41, 45.43], [-9.27, 8.55, 44.01], [-0.53, 0.53, 40.98], [-4.65, 14.41, 39.55], [-9.27, 8.55, 38.13], [-0.45, 0.37, 35.02], [-4.7, 14.54, 33.18], [-8.99, 8.85, 32.45], [-8.56, 10.33, 52.71], [-7.22, 8.7, 51.29], [-6.36, 10.61, 49.87], [-8.49, 10.4, 46.86], [-7.14, 8.77, 45.43], [-6.29, 10.67, 44.01], [-8.49, 10.4, 40.98], [-7.14, 8.77, 39.55], [-6.29, 10.67, 38.13], [-8.5, 10.49, 35.43], [-7.08, 8.85, 34.19], [-6.6, 10.53, 32.41]], "relaxed_positions_A": [[-4.06, 11.55, 8.99], [-2.75, 13.53, 9.01], [-2.75, 9.62, 9.03], [-9.59, 7.72, 9.03], [-1.36, 9.61, 10.91], [-5.46, 11.57, 10.92], [-5.47, 15.44, 10.94], [-6.84, 5.77, 10.95], [-9.57, 7.66, 12.84], [-2.74, 9.63, 12.86], [-2.73, 13.5, 12.87], [-4.1, 11.59, 12.89], [-6.84, 5.72, 14.78], [-5.47, 15.44, 14.8], [-5.47, 11.56, 14.8], [-1.37, 9.64, 14.82], [-4.1, 11.55, 16.72], [-2.74, 13.51, 16.74], [-2.74, 9.63, 16.74], [-9.57, 7.71, 16.76], [-1.37, 9.62, 18.66], [-5.47, 11.58, 18.68], [-5.47, 15.45, 18.68], [-6.84, 5.78, 18.7], [-9.57, 7.69, 20.6], [-2.74, 9.65, 20.62], [-2.74, 13.52, 20.62], [-4.1, 11.61, 20.64], [-6.84, 5.76, 22.54], [-5.47, 15.47, 22.56], [-5.47, 11.6, 22.56], [-1.37, 9.68, 22.57], [-4.1, 11.58, 24.47], [-2.74, 13.54, 24.49], [-2.74, 9.67, 24.49], [-9.57, 7.75, 24.51], [-1.37, 9.61, 26.42], [-5.52, 11.61, 26.38], [-10.93, 7.77, 26.44], [-6.78, 5.79, 26.4], [-9.53, 7.75, 28.33], [-2.85, 9.66, 28.29], [-2.8, 13.55, 28.17], [-4.12, 11.67, 28.27], [-7.08, 5.68, 30.14], [-5.78, 7.68, 30.23], [-5.11, 11.66, 30.36], [-1.48, 9.62, 30.2], [-4.94, 11.55, 7.78], [-7.32, 5.8, 7.77], [-1.89, 9.59, 7.8], [-10.46, 7.72, 7.81], [1.41, 3.8, 8.99], [2.72, 5.78, 9.01], [-8.22, 9.62, 9.03], [1.35, 7.72, 9.03], [-6.83, 9.61, 10.91], [0.01, 3.82, 10.92], [-0.0, 7.69, 10.94], [-6.84, 13.53, 10.95], [1.37, 7.66, 12.84], [-8.21, 9.63, 12.86], [2.74, 5.75, 12.87], [1.37, 3.84, 12.89], [-6.84, 13.48, 14.78], [0.0, 7.68, 14.8], [0.0, 3.8, 14.8], [-6.84, 9.64, 14.82], [1.37, 3.79, 16.72], [2.74, 5.75, 16.74], [-8.21, 9.63, 16.74], [1.37, 7.71, 16.76], [-6.84, 9.62, 18.66], [0.0, 3.82, 18.68], [0.0, 7.7, 18.68], [-6.84, 13.54, 18.7], [1.37, 7.69, 20.6], [-8.21, 9.65, 20.62], [2.74, 5.77, 20.62], [1.37, 3.85, 20.64], [-6.84, 13.51, 22.54], [0.0, 7.72, 22.56], [0.0, 3.84, 22.56], [-6.84, 9.68, 22.57], [1.37, 3.83, 24.47], [2.74, 5.79, 24.49], [-8.21, 9.67, 24.49], [1.37, 7.75, 24.51], [-6.84, 9.65, 26.42], [-0.02, 3.86, 26.44], [0.02, 7.72, 26.46], [-6.82, 13.59, 26.43], [1.46, 7.72, 28.35], [-8.19, 9.71, 28.4], [2.76, 5.79, 28.35], [1.4, 3.91, 28.36], [-6.62, 13.48, 30.09], [-10.67, 7.58, 30.4], [0.09, 3.91, 30.29], [-6.62, 9.9, 30.19], [0.53, 3.8, 7.78], [3.62, 5.8, 7.77], [-7.36, 9.59, 7.8], [0.48, 7.72, 7.81], [-4.06, 3.8, 8.99], [-2.75, 5.78, 9.01], [2.72, 9.62, 9.03], [-4.12, 7.72, 9.03], [-1.36, 1.85, 10.91], [0.01, 11.57, 10.92], [-5.47, 7.69, 10.94], [-1.37, 5.77, 10.95], [-4.1, 7.66, 12.84], [2.73, 9.63, 12.86], [-2.73, 5.75, 12.87], [-4.1, 3.84, 12.89], [-1.37, 5.72, 14.78], [-5.47, 7.68, 14.8], [0.0, 11.56, 14.8], [-1.37, 1.89, 14.82], [-4.1, 3.79, 16.72], [-2.74, 5.75, 16.74], [2.74, 9.63, 16.74], [-4.1, 7.71, 16.76], [-1.37, 1.86, 18.66], [0.0, 11.58, 18.68], [-5.47, 7.7, 18.68], [-1.37, 5.78, 18.7], [-4.1, 7.69, 20.6], [2.74, 9.65, 20.62], [-2.74, 5.77, 20.62], [-4.1, 3.85, 20.64], [-1.37, 5.76, 22.54], [-5.47, 7.72, 22.56], [0.0, 11.6, 22.56], [-1.37, 1.92, 22.57], [-4.1, 3.83, 24.47], [-2.74, 5.79, 24.49], [2.74, 9.67, 24.49], [-4.1, 7.75, 24.51], [-1.38, 1.9, 26.44], [0.02, 11.56, 26.46], [-5.47, 7.73, 26.44], [-1.38, 5.81, 26.47], [-4.17, 7.68, 28.41], [-2.65, 1.93, 28.5], [-2.8, 5.78, 28.37], [-4.11, 3.83, 28.46], [-1.38, 5.73, 30.21], [-0.09, 7.71, 30.12], [-0.2, 11.58, 30.23], [-1.04, 1.85, 30.33], [-4.94, 3.8, 7.78], [-1.85, 5.8, 7.77], [-1.89, 1.84, 7.8], [-4.99, 7.72, 7.81], [1.87, 6.05, 52.81], [-7.73, 12.17, 51.38], [4.07, 6.32, 49.96], [1.94, 6.11, 46.95], [-7.65, 12.24, 45.53], [4.14, 6.38, 44.11], [1.94, 6.11, 41.08], [-7.65, 12.24, 39.65], [4.14, 6.38, 38.23], [1.98, 6.12, 35.3], [-7.61, 12.28, 33.95], [3.78, 6.27, 32.22], [1.37, 9.57, 52.81], [2.72, 7.94, 51.38], [-1.9, 2.09, 49.96], [1.44, 9.64, 46.95], [2.79, 8.01, 45.53], [-1.83, 2.15, 44.11], [1.44, 9.64, 41.08], [2.79, 8.01, 39.65], [-1.83, 2.15, 38.23], [1.64, 9.77, 35.25], [2.71, 7.99, 33.85], [-1.79, 2.16, 32.39], [-1.12, 3.94, 52.81], [0.23, 2.3, 51.38], [1.08, 4.21, 49.96], [-1.04, 4.0, 46.95], [0.3, 2.37, 45.53], [1.15, 4.27, 44.11], [-1.04, 4.0, 41.08], [0.3, 2.37, 39.65], [1.15, 4.27, 38.23], [-0.88, 3.99, 35.33], [0.43, 2.31, 33.96], [1.02, 4.31, 32.32], [-2.11, 10.98, 52.81], [-0.76, 9.35, 51.38], [0.09, 11.26, 49.96], [-2.04, 11.05, 46.95], [-0.69, 9.42, 45.53], [0.16, 11.32, 44.11], [-2.04, 11.05, 41.08], [-0.69, 9.42, 39.65], [0.16, 11.32, 38.23], [-2.1, 11.18, 34.94], [-0.46, 9.58, 33.92], [-5.06, 3.73, 32.39], [-4.6, 5.34, 52.81], [-3.25, 3.71, 51.38], [-2.4, 5.62, 49.96], [-4.52, 5.41, 46.95], [-3.18, 3.78, 45.53], [-2.33, 5.68, 44.11], [-4.52, 5.41, 41.08], [-3.18, 3.78, 39.65], [-2.33, 5.68, 38.23], [-4.37, 5.59, 35.3], [-2.96, 4.04, 33.91], [-2.19, 5.82, 32.33], [-1.61, 7.46, 52.81], [-0.27, 5.83, 51.38], [0.59, 7.73, 49.96], [-1.54, 7.52, 46.95], [-0.19, 5.9, 45.53], [0.66, 7.79, 44.11], [-1.54, 7.52, 41.08], [-0.19, 5.9, 39.65], [0.66, 7.79, 38.23], [-1.38, 7.77, 35.34], [-0.26, 5.99, 33.95], [0.65, 7.85, 32.41], [-5.59, 12.39, 52.81], [-4.25, 10.76, 51.38], [-3.39, 12.67, 49.96], [-5.52, 12.46, 46.95], [-4.17, 10.83, 45.53], [-3.32, 12.73, 44.11], [-5.52, 12.46, 41.08], [-4.17, 10.83, 39.65], [-3.32, 12.73, 38.23], [-5.37, 12.59, 34.83], [-4.18, 11.18, 33.06], [-2.77, 13.14, 32.05], [-8.08, 6.75, 52.81], [-6.73, 5.12, 51.38], [-5.88, 7.03, 49.96], [-8.01, 6.82, 46.95], [-6.66, 5.19, 45.53], [-5.81, 7.09, 44.11], [-8.01, 6.82, 41.08], [-6.66, 5.19, 39.65], [-5.81, 7.09, 38.23], [-8.09, 6.79, 35.13], [-6.47, 5.34, 33.95], [-5.52, 7.31, 32.55], [-5.09, 8.87, 52.81], [-3.75, 7.24, 51.38], [-2.9, 9.14, 49.96], [-5.02, 8.93, 46.95], [-3.67, 7.31, 45.53], [-2.82, 9.2, 44.11], [-5.02, 8.93, 41.08], [-3.67, 7.31, 39.65], [-2.82, 9.2, 38.23], [-4.73, 9.31, 34.99], [-3.4, 7.4, 33.91], [-2.53, 9.38, 32.12], [-0.62, 0.41, 52.81], [-4.74, 14.29, 51.38], [-9.36, 8.44, 49.96], [-0.55, 0.47, 46.95], [-4.67, 14.36, 45.53], [-9.29, 8.5, 44.11], [-0.55, 0.47, 41.08], [-4.67, 14.36, 39.65], [-9.29, 8.5, 38.23], [-0.5, 0.35, 35.05], [-4.73, 14.46, 33.17], [-8.98, 8.79, 32.46], [-8.58, 10.28, 52.81], [-7.23, 8.65, 51.38], [-6.38, 10.55, 49.96], [-8.5, 10.34, 46.95], [-7.16, 8.72, 45.53], [-6.31, 10.61, 44.11], [-8.5, 10.34, 41.08], [-7.16, 8.72, 39.65], [-6.31, 10.61, 38.23], [-8.48, 10.43, 35.42], [-7.03, 8.77, 34.18], [-6.59, 10.52, 32.42]], "largest_force_eV_per_A": 0.058}, "notes_on_the_results": {"warnings": ["Alone, the slab of Si₃Ge has states deep in its gap, as a face that isn't fully reconstructed does. Its bare levels, the dipole and the work may therefore be far from a real surface's, and so may the line-up where the crystals hardly bond.", "The joined cell has next to no gap in r²SCAN, so the offsets depend on how the states there are filled."]}, "run_times": ["structure search with the learned potential PET-MAD and D3 (288 atoms): 762 s on 16 vCPUs (AMD EPYC).", "r²SCAN+rVV10 potentials and edges of a bulk crystal in our DFT code, 2 runs (3 to 4 atoms): 4 to 5 s each on 16 vCPUs (AMD EPYC).", "HSE06 band edges of a bulk crystal in our DFT code, 2 runs (3 to 4 atoms): 7 to 8 s each on 16 vCPUs (AMD EPYC).", "r²SCAN+rVV10 relaxation of a slab in our DFT code, 3 runs (132 to 288 atoms): 184 to 1,670 s each on 16 vCPUs (Intel Xeon).", "r²SCAN+rVV10 single point of a slab in our DFT code, 3 runs (132 to 288 atoms): 102 to 539 s each on 16 vCPUs (Intel Xeon)."]}